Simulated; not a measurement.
{"material": "I-42m Cu₂CdSiTe₄(001) on Fm-3m PbS(100)", "family": "junctions of semiconductors and insulators", "design": {"substrate": "PbS", "film": "Cu2CdSiTe4", "fit": 1}, "method": "One abrupt interface between two stoichiometric slabs in vacuum, at 0 K, with the film strained to the substrate. Indices are on the axes of each space group's standard setting. Each crystal was relaxed beforehand in r²SCAN+rVV10 in VASP. The learned potential PET-MAD ranked its faces and endings, and with D3 chose the arrangement, and but for magnetic metals and some other magnets set the film's thinning and inner displacements and each slab's far face, which DFT holds as they are. r²SCAN+rVV10 in our DFT code (PAW, 480 eV, dipole correction) relaxed up to 6 Å on each side of the interface, and the same atoms of each slab alone, for up to three pairs of endings. The values are those of the pair with the highest work of separation less the cost of its two cuts, which is the potential's less what the bare slabs gain in DFT. Band edges are those of the unstrained bulk crystals in HSE06, plus any spin–orbit shift, lined up by the atoms' potentials in each slab's middle, and followed to the interface along any field there. The spin–orbit shifts of PbS are HSE06's own, on that build. They're how far the whole zone's edges move, against the mean potential, when the coupling is turned on. The spin–orbit shifts of Cu₂CdSiTe₄ are from r²SCAN in VASP.", "check_against_measurements": {"summary": "The valence offsets were compared with published measurements on 103 pairs, whatever face was measured, and the conduction offsets on 40, many of them derived from measured gaps. They were 0.91 and 0.93 eV off (root mean square). Half of the valence offsets were within 0.38 eV, but 19 missed by over 1 eV, and the worst by 3.9 eV. Sorted afterwards, those with a face that is said to be made neutral by a partly filled plane, or with a warning of a field, did no better than predicting no change, and those with a gap of over 6 eV were about 1.2 eV off. The work and the dipole are unchecked. About a fifth of the library was added after this comparison: most of its magnets, ordered alloys and semimetals, every crystal of over 24 atoms, and those with Pr, Nd or a noble gas.", "properties": {"valence offset": {"bar": "missed, with a mean error in a change of 0.92 eV, against a bar of 0.35 and 1.76 for predicting no change", "least_change_taken_as_resolved": "0.95 eV"}, "conduction offset": {"bar": "missed, with a mean error in a change of 0.70 eV, against a bar of 0.35 and 1.42 for predicting no change", "least_change_taken_as_resolved": "0.95 eV"}}}, "known_limit": "Our DFT code often warns that a k-mesh, which is shifted off Γ, lacks the crystal's symmetry. For 107 bulk crystals with that warning, the HSE06 gaps were within 0.1 eV of VASP's. Its effect on the slabs is untested.", "warnings": ["Nothing tests how far the two crystals would react in time, or whether this interface could be grown. Other faces, endings or oxygen contents can give very different values."], "caution": "Some of these results are doubtful; see the notes after them.", "substrate": {"formula": "PbS", "space_group": "Fm-3m", "lattice_lengths_A": [5.944, 5.944, 5.944], "face": "(100)", "cells_in_the_ending": 1, "outer_planes_before_relaxing": "PbS, PbS at 3.0 Å", "on_the_relaxed_bare_face": "each element's outermost atom lies at a depth of 0.0 Å for Pb and 0.0 Å for S", "hse06_gap_eV": 0.3, "r2scan_rvv10_gap_without_spin_orbit_coupling_eV": 0.59, "spin_orbit_coupling_included": true, "bare_ionisation_energy_eV": 4.41, "bare_electron_affinity_eV": 4.1}, "film": {"formula": "Cu2CdSiTe4", "space_group": "I-42m", "lattice_lengths_A": [6.119, 6.119, 11.788], "face": "(001)", "cells_in_the_ending": 1, "outer_planes_before_relaxing": "Cu, Te₂ at 1.4 Å, CdSi at 2.9 Å (the cut goes through a plane of Cu₂, and leaves it partly filled, with Cu)", "on_the_relaxed_bare_face": "each element's outermost atom lies at a depth of 0.0 Å for Cu, 0.0 Å for Te, 1.6 Å for Cd and 1.7 Å for Si", "note": "The lattice lengths are the unstrained crystal's, and the bare levels the strained film's.", "hse06_gap_eV": 1.14, "r2scan_rvv10_gap_without_spin_orbit_coupling_eV": 0.75, "spin_orbit_coupling_included": true, "bare_ionisation_energy_eV": 4.79, "bare_electron_affinity_eV": 3.65}, "fit": "1 cell of Cu₂CdSiTe₄(001) on 2 of PbS(100), with [100] along [001], in 35.3 Å² and 64 atoms; the film is strained by −2.9% and −2.9% in the plane and +3.8% along its normal", "values": {"valence_offset_eV": 0.3, "conduction_offset_eV": 1.14, "work_of_separation_J_per_m2": 0.59, "shortest_distance_across_A": 2.26, "interface_dipole_eV": 0.69, "alignment": "staggered (type II), with the lower conduction edge in PbS and the higher valence edge in Cu₂CdSiTe₄"}, "standard_errors": {}, "definitions": {"valence_offset_eV": "The film's valence edge less the substrate's.", "conduction_offset_eV": "The film's conduction edge less the substrate's.", "work_of_separation_J_per_m2": "The energy to part the interface into two relaxed slabs, with the film still strained.", "shortest_distance_across_A": "The shortest distance between an atom of the substrate and one of the film.", "interface_dipole_eV": "How far joining raises the film's levels against the substrate's, from where a common vacuum level puts them."}, "search": ["the learned potential PET-MAD, with D3's dispersion, relaxed 32 placings, and has a work of separation of 0.55 J/m² for this one", "PbS ends, before relaxing and in one cell of its face, in PbS, PbS at 3.0 Å", "Cu₂CdSiTe₄ ends, before relaxing and in one cell of its face, in Cu, Te₂ at 1.4 Å, CdSi at 2.9 Å (the cut goes through a plane of Cu₂, and leaves it partly filled, with Cu)"], "other_endings": [], "bonding": "shortest distance across 2.26 Å (Cu–S, the film's atom first); contacts within 1.17 times their covalent radii and 0.7 Å of both atoms' shortest: Cu–S 2.8 per nm² at 2.26 Å", "structure": {"cell_A": [[4.203, 4.203, 0.0], [-4.203, 4.203, 0.0], [0.0, 0.0, 60.48]], "symbols": "Pb S Pb S Pb S Pb S Pb S Pb S Pb S Pb S Pb S Pb S Pb S Pb S Pb S Pb S Pb S Pb S Cu Te Te Cd Si Te Te Cu Cu Te Te Cd Si Te Te Cu Cu Te Te Cd Si Te Te Cu Cu Te Te Cd Si Te Te Cu", "substrate_atoms": 32, "positions_from_the_learned_potential_A": [[-2.1, 6.31, 7.41], [0.01, 0.01, 7.45], [-4.2, 4.2, 10.23], [-2.1, 6.3, 10.18], [2.1, 2.1, 13.34], [0.0, 0.0, 13.34], [0.0, 0.0, 16.31], [2.1, 2.1, 16.31], [2.1, 2.1, 19.28], [0.0, 0.0, 19.28], [0.0, 0.0, 22.25], [-2.1, 6.3, 22.25], [2.1, 2.12, 25.34], [-4.19, 4.21, 25.34], [0.01, 8.36, 28.23], [2.09, 2.22, 28.09], [-2.1, 2.1, 7.41], [0.01, 4.21, 7.45], [0.0, 4.2, 10.23], [-2.1, 2.1, 10.18], [-2.1, 2.1, 13.34], [0.0, 4.2, 13.34], [-0.0, 4.2, 16.31], [-2.1, 2.1, 16.31], [2.1, 6.3, 19.28], [-0.0, 4.2, 19.28], [-0.0, 4.2, 22.25], [-2.1, 2.1, 22.25], [-2.09, 2.1, 25.24], [-0.02, 4.21, 25.38], [0.06, 4.17, 28.18], [2.09, 6.21, 28.15], [-1.48, 6.25, 53.07], [0.33, 2.29, 53.05], [0.91, 6.02, 53.05], [-3.58, 4.16, 51.49], [0.62, 4.15, 51.36], [-1.34, 4.17, 49.76], [2.59, 4.14, 49.76], [-1.49, 2.05, 48.34], [-1.49, 6.26, 48.34], [0.62, 6.42, 46.92], [0.61, 1.89, 46.92], [0.63, 4.15, 45.28], [-3.58, 4.15, 45.28], [2.89, 4.15, 43.64], [-1.64, 4.16, 43.65], [-1.49, 6.26, 42.22], [-1.49, 2.06, 42.23], [0.62, 2.21, 40.8], [0.61, 6.09, 40.8], [-3.58, 4.15, 39.16], [0.62, 4.15, 39.17], [-1.31, 4.15, 37.53], [2.56, 4.16, 37.53], [-1.49, 2.05, 36.11], [-1.49, 6.26, 36.11], [0.62, 6.41, 34.68], [0.61, 1.92, 34.69], [0.57, 4.16, 32.99], [-3.59, 4.17, 33.08], [2.91, 3.94, 31.44], [-1.72, 4.3, 31.4], [-1.72, 1.98, 30.39]], "relaxed_positions_A": [[-2.1, 6.31, 7.41], [0.01, 0.01, 7.45], [-4.2, 4.2, 10.23], [-2.1, 6.3, 10.18], [2.1, 2.1, 13.34], [0.0, 0.0, 13.34], [0.0, 0.0, 16.31], [2.1, 2.1, 16.31], [2.1, 2.1, 19.28], [0.0, 0.0, 19.28], [0.0, 0.0, 22.25], [-2.1, 6.3, 22.25], [2.11, 2.11, 25.33], [-4.2, 4.21, 25.32], [0.03, 8.36, 28.23], [2.08, 2.18, 28.08], [-2.1, 2.1, 7.41], [0.01, 4.21, 7.45], [0.0, 4.2, 10.23], [-2.1, 2.1, 10.18], [-2.1, 2.1, 13.34], [0.0, 4.2, 13.34], [0.0, 4.2, 16.31], [-2.1, 2.1, 16.31], [2.1, 6.3, 19.28], [0.0, 4.2, 19.28], [0.0, 4.2, 22.25], [-2.1, 2.1, 22.25], [-2.08, 2.1, 25.24], [-0.03, 4.21, 25.36], [0.06, 4.17, 28.18], [2.08, 6.25, 28.15], [-1.48, 6.26, 53.07], [0.33, 2.3, 53.05], [0.91, 6.02, 53.04], [-3.58, 4.16, 51.49], [0.62, 4.16, 51.36], [-1.34, 4.18, 49.75], [2.59, 4.15, 49.76], [-1.49, 2.06, 48.34], [-1.49, 6.27, 48.34], [0.61, 6.42, 46.91], [0.61, 1.89, 46.92], [0.62, 4.16, 45.28], [-3.58, 4.16, 45.28], [2.89, 4.16, 43.64], [-1.64, 4.16, 43.64], [-1.49, 6.26, 42.22], [-1.49, 2.06, 42.22], [0.61, 2.22, 40.8], [0.61, 6.1, 40.8], [-3.58, 4.16, 39.16], [0.62, 4.16, 39.16], [-1.32, 4.16, 37.52], [2.56, 4.16, 37.52], [-1.49, 2.06, 36.1], [-1.49, 6.27, 36.1], [0.62, 6.41, 34.68], [0.61, 1.92, 34.69], [0.57, 4.16, 33.0], [-3.6, 4.17, 33.09], [2.91, 3.95, 31.42], [-1.71, 4.29, 31.4], [-1.73, 1.99, 30.38]], "largest_force_eV_per_A": 0.02}, "notes_on_the_results": {"warnings": ["Spin–orbit coupling may close or invert PbS's gap, so its edges may be out by a few tenths of an eV.", "Cu₂CdSiTe₄'s bare levels, and so the dipole, are those of its partly filled plane, and may be far from a real surface's. So may the line-up, where the crystals hardly bond.", "Alone, the slab of Cu₂CdSiTe₄ has rearranged, moving an atom of Cu by 1.4 Å. Its bare levels are that slab's, and the work is measured against it.", "The comparison with measurements had no search of the whole zone, and took every spin–orbit shift from r²SCAN, so it doesn't test how the edges of PbS are found here."]}, "run_times": ["structure search with the learned potential PET-MAD and D3 (64 atoms): 114 s on 16 vCPUs (AMD EPYC).", "r²SCAN+rVV10 potentials and edges of a bulk crystal in our DFT code, 2 runs (2 to 8 atoms): 5 to 8 s each on 16 vCPUs (AMD EPYC).", "HSE06 band edges of a bulk crystal in our DFT code, 2 runs (2 to 8 atoms): 8 to 15 s each on 16 vCPUs (AMD EPYC).", "r²SCAN+rVV10 relaxation of a slab in our DFT code, 3 runs (32 to 64 atoms): 35 to 189 s each on 16 vCPUs (AMD EPYC).", "r²SCAN+rVV10 single point of a slab in our DFT code, 3 runs (32 to 64 atoms): 22 to 83 s each on 16 vCPUs (AMD EPYC).", "HSE06 band edges of PbS, at listed points and over the zone, in our DFT code (2 atoms): 9 s on 16 vCPUs (AMD EPYC).", "HSE06 band edges of PbS over the zone, without and with spin–orbit coupling, each started from r²SCAN, in our DFT code (2 atoms): 54 s on 16 vCPUs (Intel Xeon).", "HSE06 band edges of Cu₂CdSiTe₄, at listed points and over the zone, in our DFT code (8 atoms): 31 s on 16 vCPUs (Intel Xeon)."]}